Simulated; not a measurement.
{"formula": "SrRh2(SeO3)4", "space_group": "P2/m", "property": "effective masses", "method": {"name": "r²SCAN without spin–orbit coupling or phonons, as the bare bands' conductivity masses, averaged over each edge's carriers at 300 K", "program": "The DFT code and BoltzTraP2 26.3.1"}, "notes": ["A carrier's mass is the harmonic mean over directions.", "The distance to the next band is the least at one k-point, among the states within 0.1 eV of the edge.", "Coordinates of k are in the reciprocal axes of the conventional cell.", "The remaining notes are on the crystal's structure and ground state.", "In our tests on compounds of Rh, Ir, Pd, Pt or Au with oxygen or a halogen, the gap in r²SCAN was typically 30 to 50% narrower than HSE06's, which may itself be too wide."], "caution": "Some of these results are doubtful; see the notes after them.", "structure": {"cell": {"a": 7.026, "b": 5.383, "c": 7.021, "beta": 91.63}, "sites": [["Sr", "1a", 0, 0, 0], ["Rh", "1c", 0, 0, 0.5], ["Rh", "1e", 0.5, 0.5, 0], ["Se", "2m", 0.4176, 0, 0.7746], ["Se", "2n", 0.213, 0.5, 0.3995], ["O", "2m", 0.2829, 0, 0.5702], ["O", "2n", 0.4144, 0.5, 0.2734], ["O", "4o", 0.0785, 0.2587, 0.3026], ["O", "4o", 0.314, 0.2335, 0.9071]], "relaxed_in": "r²SCAN", "starting_structure": "a guess, made by putting other elements into another crystal's structure, and relaxing or resizing it with learned potentials"}, "values": {"electron_mass_mₑ": 2.0, "electron_masses_by_direction_mₑ": {"along b": 0.99, "at 14° from a": 3.6, "at 14° from the normal to the ab plane": 5.0}, "electron_density_of_states_mass_mₑ": 3.4, "effective_density_of_conduction_states_at_300_K_per_cm3": 1.6e+20, "conduction_bottom_at": "Γ", "distance_to_the_next_conduction_band_eV": 0.09, "hole_mass_mₑ": 3.4, "hole_masses_by_direction_mₑ": {"along b": 1.3, "along [101]": 14, "along [10−1]": 19}, "hole_density_of_states_mass_mₑ": 4.8, "effective_density_of_valence_states_at_300_K_per_cm3": 2.6e+20, "valence_top_at": "zone-boundary point k = (0, 0.5, 0.5)", "distance_to_the_next_valence_band_eV": 0.14}, "ground_state": {"method": "r²SCAN", "program": "dft", "energy_above_hull_meV_per_atom": 0, "magnetic_order": "none"}, "notes_on_the_results": {"notes": ["The gap of these bands, 1.72 eV, is well under HSE06's with spin–orbit coupling, 3.25, but HSE06 can overstate the gaps of such compounds, so either may be the nearer."], "on_the_method": {"known_error": "We have no test on bands as narrow as its holes', whose masses depend strongly on the functional, and whose real carriers often hop as small polarons."}}, "run_times": {"this_property": ["r²SCAN single point with band energies, 5 runs (19 atoms, 48 k-points): from 11 s (bands at 64 k-points) to 23 s (bands at 320 k-points) on 16 vCPUs (AMD EPYC), summing to 86 s.", "BoltzTraP2, band interpolation and Boltzmann transport (19 atoms, 7 bands, 574 irreducible k-points): 7 s on 4 vCPUs (AMD EPYC).", "Together these used 23 vCPU-minutes."]}}